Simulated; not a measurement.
{"formula": "Mg2AlSi", "space_group": "P2_1/m", "property": "Bader charges", "method": {"name": "r²SCAN, with Bader's analysis of the density", "program": "our DFT code", "known_error": "In our tests on over 100 crystals, our DFT code's and VASP's mean charges of an element differed by 0.01 e in the median, and by about 0.3 e at most, in perchlorates, where our DFT code's match a calculation with all the electrons."}, "notes": ["A Bader charge is not an oxidation state: in a salt it's usually smaller, and in an alloy it also counts how the atoms share the space.", "Our own script averages the atoms' charges, and gives any maximum of the density on a bond between two like atoms of a non-metal or metalloid to those atoms.", "Electrons between the atoms, as in an electride, count as an atom's unless the density has a maximum there."], "caution": "The crystal's structure or ground state is in some doubt; see the notes after the results.", "values": {"mean_charges_e": {"Mg": 1.53, "Al": -0.16, "Si": -2.91}, "mean_basin_volumes_Å3": {"Mg": 6.9, "Al": 23.2, "Si": 39.0}}, "structure": {"cell": {"a": 5.686, "b": 3.908, "c": 6.948, "beta": 100.29}, "sites": [["Mg", "2e", 0.1124, 0.25, 0.3772], ["Mg", "2e", 0.7182, 0.25, 0.9192], ["Al", "2e", 0.5929, 0.25, 0.3535], ["Si", "2e", 0.1988, 0.25, 0.7909]], "relaxed_in": "r²SCAN", "starting_structure": "a guess, made by putting other elements into a known structure and scaling its cell"}, "ground_state": {"method": "r²SCAN", "program": "our DFT code", "energy_above_hull_meV_per_atom": 143, "magnetic_order": "none"}, "notes_on_the_results": {"notes": ["The remaining notes are on the crystal's structure and ground state.", "The crystal's relaxation moved far from the starting structure."]}, "run_times": {"this_property": ["Our DFT code, r²SCAN single point with Bader charges (8 atoms, 588 k-points): 10 s on 16 vCPUs (AMD EPYC)."]}}